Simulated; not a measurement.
{"property": "migration barrier, by several methods", "host": "GaAs", "host_structure": "zinc-blende", "defect": "interstitial N", "charge": 0, "unpaired_electrons": 1, "definition": "The highest point of the lowest path that was found on which the guest can travel without end in at least one direction, counted from the defect's lowest form (a form is a relaxed local minimum), at a fixed charge and spin. As for diffusion in equilibrium, the path needn't pass through that form, though a guest that starts there has to get out of it first. The guest may take a host atom's site while that atom stays beside it (within 3.3 Å for the lowest form, unless the path has a lower one, and about 4.7 Å on the way, or 0.3 Å more in the larger cell). It leaves out the energy to form the defect, and any trapping at others. That path is r²SCAN's, for travel in all three dimensions. A rough first look in r²SCAN tried the charges +3, +1, 0 and −1, and set aside +3, for which it had no lowest form that held its carriers. This one was taken as the lowest of the rest over part of the gap. It needn't be the stable one at a given Fermi level.", "in_every_method": "The structures are r²SCAN's, in fixed supercells on the host's r²SCAN lattice, and the other methods' values are at those. A method shares the doubts of those that it builds on. There is no zero-point, thermal or spin–orbit term, and the two functionals have no added dispersion term. The number of unpaired electrons is held.", "check_against_measurements": "The measured barriers were of guests and vacancies, mostly in silicon, all under 2.1 eV, and none of a halogen. RPA+ and CCSD(T) came no nearer than r²SCAN. The search can miss a lower form or path, which no later method would mend, and a measured barrier can include trapping or be along a harder direction.", "methods": [{"method": "r²SCAN", "program": "dft", "how": "Plane-wave PAW DFT, on the host's r²SCAN lattice, with the supercell fixed and all atoms free. Forms were relaxed from many starts and joined by climbing-image elastic bands, in r²SCAN at 420 eV, in 64 sites with 2×2×2 k-points. The search then went on from its low forms and hops in 216 sites with one mean-value k-point. In all it took 66 relaxations and 45 bands in r²SCAN. r²SCAN's barrier is from single points on the deciding structures, at 520 eV with 2×2×2 k-points. Those runs were made earlier, and aren't among the times below.", "known_error": "It missed 20 measured barriers in covalent semiconductors by 0.11 eV on average (at worst 0.75 too low).", "barrier_eV": 1.2}, {"method": "HSE06", "program": "dft", "how": "r²SCAN's value, plus the change from r²SCAN to HSE06 in self-consistent single points, in 64 sites at 520 eV with 2×2×2 k-points.", "known_error": "It missed 20 measured barriers in covalent semiconductors by 0.14 eV on average (at worst 0.76 too low).", "barrier_eV": 1.27}, {"method": "RPA+ on r²SCAN's orbitals", "program": "dft", "how": "r²SCAN's value, plus the change from r²SCAN to exact exchange with random-phase correlation and a local short-range correction, evaluated once on r²SCAN's orbitals. That is for the whole cell of 64 sites at 500 eV, without the cores' correlation, at the one k-point (½, ½, 0).", "known_error": "It missed 19 measured barriers in covalent semiconductors by 0.11 eV on average (at worst 0.78 too low). Another k-point moved its change by up to 0.24 eV in a test with a small gap, and by 0.03 or less in four others.", "doubts": ["Some of these results are doubtful; see the notes after them."], "barrier_eV": 1.21, "each_run_with_its_scf": ["45.9 minutes on 32 vCPUs, with 33 GiB", "44.4 minutes on 32 vCPUs, with 33 GiB"], "notes_on_the_results": {"doubts": ["The program warned of lost_moment, as given below."]}}, {"method": "RPA+ on HSE06's orbitals", "program": "dft", "how": "HSE06's value, plus the change from HSE06 to exact exchange with random-phase correlation and a local short-range correction, evaluated once on HSE06's orbitals. That is for the whole cell of 64 sites at 500 eV, without the cores' correlation, at the one k-point (½, ½, 0).", "known_error": "It missed 20 measured barriers in covalent semiconductors by 0.11 eV on average (at worst 0.77 too low). Other k-points moved its change by up to 0.05 eV in five hops in Si and Ge.", "doubts": ["Some of these results are doubtful; see the notes after them."], "barrier_eV": 1.23, "each_run_with_its_scf": ["75.7 minutes on 60 vCPUs, with 48 GiB", "62.1 minutes on 60 vCPUs, with 48 GiB"], "notes_on_the_results": {"doubts": ["The program warned of gap_may_close and lost_moment, as given below."]}}, {"method": "CCSD(T) embedded in RPA+", "program": "dft", "how": "The value in RPA+ on HSE06's orbitals, plus the change when coupled cluster with singles, doubles and perturbative triples replaces it for 61 electrons on and around 1 N, 2 Ga and 2 As, in the same cell and at the same k-point. It keeps about 8 to 11 virtual natural orbitals for each occupied one, with an MP2 correction for more. The rest of the crystal stays in RPA+.", "known_error": "It missed 20 measured barriers in covalent semiconductors by 0.11 eV on average (at worst 0.73 too low). A larger region or more virtual orbitals moved it by up to 0.03 eV in five simple closed-shell hops.", "doubts": ["Some of these results are doubtful; see the notes after them."], "barrier_eV": 1.22, "each_run_with_its_scf_and_rpa": ["188.4 minutes on 60 vCPUs, with 74 GiB", "169.3 minutes on 60 vCPUs, with 72 GiB"], "notes_on_the_results": {"doubts": ["The region's orbitals weren't clearly set apart from the rest in both structures, so the two regions may not be alike.", "The program warned of embedding_orbital_count_uncertain, gap_may_close and lost_moment, as given below."]}}], "warnings_in_those_runs": {"lost_moment": "An atom or the cell lost its initial magnetic moment.", "gap_may_close": "In an SCF for embedding: The band gap may be spurious or overestimated because this calculation uses exact exchange with too few k-points.", "correlation_precision": "With these settings, the correlated method runs partly below double precision.", "embedding_orbital_count_uncertain": "The ccsd_t region doesn't have a well-defined number of occupied orbitals, so its energy can jump between runs."}, "structures": {"about": "r²SCAN's places in the smaller cell, in Å, of the atoms near the change, at the minimum and then at the saddle, where like atoms are paired by nearness. The saddle needn't lie beside the minimum, so the arrows needn't show a single hop, and an atom's periodic image may be nearer to the guest than the place that is shown. A star marks CCSD(T)'s region.", "unit_cell_ang": [[5.667, 0.0, 0.0], [0.0, 5.667, 0.0], [0.0, 0.0, 5.667]], "supercell_ang": [[0.0, -11.334, 0.0], [-11.334, 0.0, 0.0], [0.0, 0.0, -11.334]], "atoms": ["N* 0.00 0.00 0.00 → -0.67 -1.06 0.19", "Ga* -0.61 -1.25 1.30 → -0.42 -1.31 2.00", "As* 1.79 0.01 0.04 → 1.03 -0.02 -0.16", "Ga* -0.60 1.30 -1.25 → -0.35 1.49 -1.46", "As* -1.85 -2.86 -0.02 → -1.71 -2.75 -0.16", "As -1.84 0.07 2.91 → -1.88 0.15 3.12", "As 1.00 -2.66 2.71 → 1.12 -2.85 2.97", "Ga 2.71 1.59 1.58 → 2.42 1.38 1.40", "Ga 2.73 -1.53 -1.54 → 2.53 -1.42 -1.44", "Ga -3.24 -1.43 -1.44 → -3.22 -1.38 -1.46"]}, "run_times": ["r²SCAN single point, in the DFT code, 2 runs (65 atoms): 61 to 68 s each on 16 vCPUs (AMD EPYC).", "HSE06 single point, in the DFT code, 2 runs (65 atoms): 361 to 423 s each on 16 vCPUs (AMD EPYC).", "RPA+ single point on r²SCAN's orbitals, in the DFT code, 2 runs (65 atoms): 2,663 to 2,754 s each on 32 vCPUs (AMD EPYC).", "RPA+ single point on HSE06's orbitals, in the DFT code, 2 runs (65 atoms): 3,728 to 4,541 s each on 60 vCPUs (Intel Xeon).", "CCSD(T) within RPA+ single point on HSE06's orbitals, in the DFT code, 2 runs (65 atoms): 10,159 to 11,305 s each on 60 vCPUs (Intel Xeon)."]}